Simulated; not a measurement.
{"formula": "La3Ga4Ge", "space_group": "I4/mcm", "property": "Bader charges", "method": {"name": "r²SCAN, with Bader's analysis of the density", "program": "our DFT code", "known_error": "In our tests on over 100 crystals, our DFT code's and VASP's mean charges of an element differed by 0.01 e in the median, and by about 0.3 e at most, in perchlorates, where our DFT code's match a calculation with all the electrons."}, "notes": ["A Bader charge is not an oxidation state: in a salt it's usually smaller, and in an alloy it also counts how the atoms share the space.", "Our own script averages the atoms' charges, and gives any maximum of the density on a bond between two like atoms of a non-metal or metalloid to those atoms.", "Electrons between the atoms, as in an electride, count as an atom's unless the density has a maximum there."], "values": {"mean_charges_e": {"La": 1.4, "Ga": -0.7, "Ge": -1.41}, "mean_basin_volumes_Å3": {"La": 23.9, "Ga": 24.3, "Ge": 30.0}}, "structure": {"cell": {"a": 8.236, "c": 11.733}, "sites": [["La", "4a", 0, 0, 0.25], ["La", "8h", 0.1617, 0.6617, 0], ["Ga", "16l", 0.1419, 0.6419, 0.2983], ["Ge", "4c", 0, 0, 0]], "relaxed_in": "r²SCAN", "starting_structure": "a guess, made by putting other elements into another crystal's structure, and relaxing or resizing it with learned potentials"}, "ground_state": {"method": "r²SCAN", "program": "our DFT code", "energy_above_hull_meV_per_atom": 94, "magnetic_order": "none"}, "run_times": {"this_property": ["Our DFT code, r²SCAN single point with Bader charges (16 atoms, 6×6×6 k-mesh): 81 s on 4 vCPUs (Intel Xeon)."]}}